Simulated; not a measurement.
{"film": "amorphous In–Ga–Zn oxide (In:Ga:Zn = 1:2:1)", "defect": "one F in place of an O", "series": "F atoms in place of O in amorphous In–Ga–Zn oxide (In:Ga:Zn = 1:2:1), from site to site", "method": "Plane-wave PAW DFT in our DFT code, at the one k-point (¼, ¼, ¼) and at the film's own fixed lattice. r²SCAN found the structures, with the middle of a smooth cutoff at 330 eV in the searches and then at 540 eV. HSE06, DD-PBE0 and HISS are single points at those structures, at 510 eV. DD-PBE0 has 1/ε∞ = 0.287 of exact exchange, by the film's calculated ε∞, and HISS is a double range-separated hybrid. An even number of electrons was relaxed without spin, and then tested for a lower magnetic state in r²SCAN, but not in the hybrids. \"HSE06, relaxed\" is no single point, but has each structure converged again in HSE06. At each charge DFT relaxed starting structures about the site. Where a first round of those gave a form of the wanted sort, with an even number of electrons, a learned potential proposed more. The lowest form of that sort was taken, which needn't be the lowest in the cell. Where hops were searched, it then settled, step by step, into any lower minimum that it reaches with its charge kept, either over less than 0.2 eV or, if that minimum is no hop away, by a way no higher than its lowest hop. The film wasn't annealed about it. At +1 it's the ion F⁻ at the chosen O's site, or within 2.5 Å of it. At −1, r²SCAN searched for a form that traps two further electrons on metals, of which one lies within 4.2 Å of that site or of the ion. Where there is none, or the level (+1/−1) lies over the conduction edge, it's a shallow donor as far as this search shows, and any such trap is at most metastable. Its starts had the ion at or beside its site, so that form and level are for an ion that has had no time to diffuse away. Parting into a neutral vacancy and a distant ion is often lower, and is estimated apart, where both were calculated. That adds the vacancy's formation energy to that of the added ion that is its cell's lowest in r²SCAN, with no interaction or barrier. Charge 0 wasn't searched, since all three traps of one electron that we tested gave it to the band in a larger cell. A hop moves the defect by over 1.5 Å, or changes which anions are bonded to each other. It keeps its charge all the way, and in r²SCAN has a barrier back of at least 0.15 eV. Ways on which the charge leaves for a band weren't aimed at, and don't count. A move of under 2.5 Å counts only if the ion both loses a metal and gains one. Changing places with an O was hardly searched. A hop may only cross the void that it's in, and leaving that can take several times as much, so the lowest doesn't show how mobile it is. Its hops were aimed at places between the film's atoms. Most leave its own site vacant, though an O may move in. Those by way of a second vacancy, which may be far lower, weren't searched. A hop's barrier is r²SCAN's highest saddle over the start, with no zero-point energy or correction for images. Where it has several, those within 0.1 eV of that one were tested too, and some lower ones, as where its prefactor is large. Its rate adds the waiting time over any of them that lengthens the wait by a quarter or more in some method. An untested one may still be the slowest. A rate is along that one way, and counts no time in any minimum but the start. A hop's end may fall further. A single hop may be undone, so these aren't the activation energies of diffusion. Climbing-image nudged elastic bands (NEBs) ran towards the likeliest neighbouring minima. A saddle was sought at each hump, and any that converged was relaxed down both sides, until saddles, or NEBs with no hump, joined the two ends, or a few rounds had run. The lowest hops found are given, with each sort of end in turn. Rates are from harmonic transition-state theory with quantum modes and no thermal expansion, times Skodje and Truhlar's tunnelling factor for a parabolic barrier. A prefactor is one saddle's rate divided by exp(−barrier/kT), so it includes the zero-point energy, which the barrier leaves out. Every method's rate has r²SCAN's prefactor, in which any other mode within 15 cm⁻¹ of zero counts as 15. The modes are the whole cell's, at the lower cutoff. Structures and charges are r²SCAN's. A way that was still unjoined after a few rounds of NEBs was dropped, unless those put it under every joined hop, in which case more were run. In, Ga and Zn count as bonded to O, F or N within 2.65, 2.35 and 2.5 Å, and to Cl within 0.35 more. Two anions are bonded within 2.1 Å, or 2.3 with Cl. A metal's count of O leaves out an added O₂. Its bond to O is broken or made if it passes that length by 0.15 Å on both sides.", "film's_making": "The film is modelled by 8 cubic, periodic and stoichiometric cells of 171 atoms, with no surface and no hydrogen of their own. A learned potential cooled each from a melt, at 10 K/ps from 1,900 to 700 K, at no pressure. r²SCAN relaxed the cells to zero pressure, though a cube keeps a shear stress of about 1 GPa, and aged them: it put a vacancy (neutral, and +2) or a proton at each O, or a hydride beside each metal atom, relaxed, undid that and relaxed again, and kept any form that was over 0.04 eV lower with no O–O or metal–metal bond. A wider search can still find lower ones. A sputtered or ALD film isn't made so, and its structure may differ.", "known_errors": "At 14 sites of seven such defects in two compositions, r²SCAN's search was repeated with about twice the starts and paths. Two, of F and Cl in an O's place, found lower starts and hadn't ended. Of the others' 14 lowest barriers, eight stayed within 0.05 eV, and six fell, by 3 to 23%, so a lower hop is often missed. Converged again in cells four times as large, in r²SCAN at the lower cutoff, 13 barriers moved by 0.06 eV (root mean square; 4% of their mean), and one of them by about 20%. Another, which moves 26 atoms, didn't converge there. At the same structures, 94 r²SCAN barriers, none of them O₂'s, differed in VASP by 0.05 eV (root mean square; 4% of their mean), and the oxide ion's by 9%. Against the RPA at the same structures, 131 barriers of F, Cl, N₂ and the oxide ion differed by 8% in r²SCAN, 4% in HSE06, 5% in DD-PBE0 and 14% in HISS (root mean squares, over their mean of 1.3 eV). These defects' prefactors weren't tested, and nor was the harmonic approximation.", "lab_check": "We know of no measured barrier or rate that is surely this defect's, so these values are unchecked.", "cell": {"atoms": "In18 Ga36 Zn18 O99", "side_Å": 12.83, "film's_density_g/cm³": 5.66}, "site": "cell 3, site 150 (InGa2Zn), an O that was chosen at random, apart from its cell's others", "charges": [{"charge": "+1", "start": {"it_is": "a fluoride ion", "its_anions": [{"atom": "F", "its_metals_(and_how_many_O_each_has)": "Ga at 2.04 Å (4 O), Zn at 2.10 Å (3 O), In at 2.21 Å (5 O)", "Bader_charge_e": -0.79}]}, "search": "36 relaxations at neighbouring places, 24 NEBs and 35 saddles, some of which may be the same", "hops": [{"hop": "F moves to another place", "its_move_Å": 3.56, "its_metals": {"kept": "Ga", "lost": "InZn", "gained": "InZn2"}, "from_its_site_at_the_start_and_the_end_Å": [0.2, 3.7], "an_O_ends_within_1_Å_of_where_it_was": false, "saddles_on_the_way": 1, "film's_change": {"furthest_move": "F by 3.56 Å", "move_over_0.5_Å": "1 F", "bonds_made": "2 Ga–O"}, "saddle": {"its_unstable_mode_moves_most": "F", "its_anions": [{"atom": "F", "its_metals_(and_how_many_O_each_has)": "Ga at 1.93 Å (4 O), Zn at 2.26 Å (4 O)", "Bader_charge_e": -0.81}], "atoms_within_3.5_Å_of_the_moving_F_xyz": "F 0.00 0.00 0.00; Ga -0.01 -1.52 -1.20; Zn -0.45 1.73 1.38; O -1.04 -0.33 -2.22; O 1.00 -2.29 0.22; Zn -1.24 1.55 -1.63; O -0.16 0.23 2.66; O -2.14 1.66 0.34; O 1.25 2.34 0.66; Zn -2.74 -0.10 0.70; In -0.06 -1.89 2.19; In 2.21 1.70 -1.05; O 3.04 0.02 0.11; O 0.53 2.09 -2.19; O -1.41 -2.80 -1.07; Ga 2.78 -1.83 0.24; O -2.48 -1.69 1.69", "imaginary_wavenumber_cm⁻¹": 86}, "end": {"it_is": "a fluoride ion", "its_anions": [{"atom": "F", "its_metals_(and_how_many_O_each_has)": "Ga at 2.05 Å (4 O), Zn at 2.09 Å (3 O), In at 2.24 Å (6 O), Zn at 2.47 Å (4 O)", "Bader_charge_e": -0.8}]}, "end_over_the_start_eV": {"r²SCAN": 1.54, "HSE06": 1.56, "DD-PBE0": 1.56, "HISS": 1.64, "HSE06, relaxed": 1.55}, "barrier_eV": {"r²SCAN": 1.86, "HSE06": 1.94, "DD-PBE0": 1.97, "HISS": 2.11, "HSE06, relaxed": 1.93}, "barrier's_range_across_methods": {"eV": 0.25, "percent_of_their_mean": 13}, "zero-point_change_eV": -0.02, "rates": {"100 °C": {"prefactor_THz": 20.0, "log10_of_the_rate_per_second": {"r²SCAN": -11.9, "HSE06": -12.8, "DD-PBE0": -13.3, "HISS": -15.2, "HSE06, relaxed": -12.8}, "range_in_decades": 3.3}, "250 °C": {"prefactor_THz": 19.0, "log10_of_the_rate_per_second": {"r²SCAN": -4.7, "HSE06": -5.4, "DD-PBE0": -5.7, "HISS": -7.0, "HSE06, relaxed": -5.3}, "range_in_decades": 2.4}, "400 °C": {"prefactor_THz": 19.0, "log10_of_the_rate_per_second": {"r²SCAN": -0.7, "HSE06": -1.2, "DD-PBE0": -1.5, "HISS": -2.5, "HSE06, relaxed": -1.2}, "range_in_decades": 1.9}}}], "barriers_of_the_other_hops_that_were_found,_in_r²SCAN_at_the_lower_cutoff_eV": [2.0, 2.04, 2.1, 2.21, 2.79, 2.91], "notes": ["While its hops were searched, it settled 0.09 eV under the first search's lowest form, in r²SCAN, and they start from there."]}], "note_on_the_runs": "A run of rough relaxations has up to four, with the time of all and the steps of the longest.", "run_times": ["rough r²SCAN relaxations of a search, in our DFT code, 10 runs (171 atoms): 433 to 2,252 s each on 4 vCPUs (AMD EPYC, Intel Xeon).", "rough r²SCAN bands, with their saddles and descents, in our DFT code, 24 runs (171 atoms): 226 to 7,026 s each on 4 vCPUs (AMD EPYC, Intel Xeon).", "r²SCAN saddle search and single point, in our DFT code (171 atoms): 1,236 s on 8 vCPUs (Intel Xeon).", "single points in HSE06, DD-PBE0, HISS, with the search for lower states, in our DFT code, 2 runs (171 atoms): 43 to 45 s each on one H100.", "HSE06 saddle search and single point, in our DFT code (171 atoms): 32 s on one H100.", "r²SCAN relaxation and single point, in our DFT code (171 atoms): 1,077 s on 8 vCPUs (Intel Xeon).", "HSE06 relaxation and single point, in our DFT code (171 atoms): 24 s on one H100.", "the whole cell's rough r²SCAN force constants, by finite differences, in our DFT code, 2 runs (171 atoms): 208 to 209 s each on one H100."]}